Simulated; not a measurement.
{"property": "segregation of a dopant, solute or vacancy to a planar fault", "host": "Ir", "host_structure": "fcc", "fault": "intrinsic stacking fault on (1 1 1)", "guest": "interstitial C", "series": ["Interstitials at the intrinsic stacking fault on (1 1 1) in fcc Ir"], "definition": "A segregation energy is that of the cell with the guest at a site, less that with it at the reference, 11.1 Å from the fault's middle. A negative one means that the fault binds the guest.", "method": "r²SCAN, with plane waves and PAW, in a fixed periodic cell of 132 sites, in which the faults lie 24 Å apart and the guest 9.4 Å from its images. The learned potential PET-MAD, which knows no charge, relaxed 11 starts, in the empty spheres near the fault and far from it. r²SCAN relaxed every atom from 6 starts, among them the potential's lowest forms, keeping each start's symmetry. The plane waves faded out smoothly about a cutoff of 570 eV, with Gaussian smearing of 0.2 eV, and energies are taken to zero width. It was relaxed on 4×4×1 k-points, and its energy is on 7×7×2. The DFT code's search for lower electronic states ran on each final structure, on the coarser mesh, and included magnetic ones. PBEsol and RPBE repeated the main sites as single points on r²SCAN's structures, at 390 and 390 eV. The structures were scaled by 0.996 for PBEsol and 1.011 for RPBE, which brings the pure host to that functional's own volume. There is no spin–orbit coupling, and no vibration or temperature. Neighbours are listed out to 3.32 Å, or to 1.22 times the nearest one's distance if that is more.", "known_errors": "These segregation energies haven't been checked against measurements. Wider or longer cells, or denser k-meshes, moved the energies of ten substitutional solutes in nonmagnetic elemental metals by 0.005 eV (5%) on average, and at most by 0.02. Larger cells weren't tried in compounds. A search with three times the starts and no symmetry changed one of 13 cases drawn at random, none of them an interstitial, by over 0.01 eV. That was Ni in TiN, by 0.06, which can leave its site in several directions. A metal's expansion is an estimate, corrected by the finer mesh's stress and a guessed stiffness, and can differ by 0.05 Å from its relaxed structure's.", "segregation_energy_on_the_lowest_site_found_in_the_fault's_own_layers_eV": {"r2SCAN": 0.126, "PBEsol": 0.158, "RPBE": 0.143}, "agreement": "The methods agree on the sign. They span 0.032, or 22% of their mean size.", "lowest_site_near_the_fault": {"height_ang": 4.44, "segregation_energy_eV": {"r2SCAN": 0.02, "PBEsol": 0.013, "RPBE": 0.014}}, "sites": [{"height_ang": 0.0, "segregation_energy_eV": {"r2SCAN": 0.206}, "r2SCAN": {"neighbours_ang": "6 Ir at 2.039", "bader_charge_e": -0.72, "segregation_on_the_coarser_mesh_eV": 0.179}}, {"height_ang": 0.44, "segregation_energy_eV": {"r2SCAN": 0.188}, "r2SCAN": {"neighbours_ang": "1 Ir at 1.877, 3 Ir at 1.918, 1 Ir at 2.966, 6 Ir at 3.141, 3 Ir at 3.221", "bader_charge_e": -0.49, "segregation_on_the_coarser_mesh_eV": 0.166}}, {"height_ang": 2.24, "segregation_energy_eV": {"r2SCAN": 0.126, "PBEsol": 0.158, "RPBE": 0.143}, "r2SCAN": {"neighbours_ang": "3 Ir at 2.031, 3 Ir at 2.038", "bader_charge_e": -0.69, "segregation_on_the_coarser_mesh_eV": 0.119}}, {"height_ang": 4.44, "segregation_energy_eV": {"r2SCAN": 0.02, "PBEsol": 0.013, "RPBE": 0.014}, "r2SCAN": {"neighbours_ang": "3 Ir at 2.029, 3 Ir at 2.035", "bader_charge_e": -0.67, "segregation_on_the_coarser_mesh_eV": -0.016}}, {"height_ang": 9.4, "segregation_energy_eV": {"r2SCAN": 0.579}, "r2SCAN": {"neighbours_ang": "1 Ir at 1.891, 3 Ir at 1.902, 6 Ir at 3.186, 3 Ir at 3.202, 3 Ir at 3.246", "bader_charge_e": -0.52, "segregation_on_the_coarser_mesh_eV": 0.546}}, {"height_ang": -11.1, "role": "the reference", "stands_at_eV": 0.0, "r2SCAN": {"neighbours_ang": "6 Ir at 2.032", "bader_charge_e": -0.67}}], "relaxation_volume_at_the_reference_from_the_cell's_pressure_r2SCAN_ang3": 8.2, "clean_fault_r2SCAN": {"energy_mJ_per_m2": 437, "expansion_along_the_normal_ang": 0.01, "volume_for_each_site_ang3": 14.22}, "perfect_crystal_r2SCAN": {"space_group": "Fm-3m (225)", "unstrained_cell_to_which_the_indices_refer": {"a_ang": 3.845, "b_ang": 3.845, "c_ang": 3.845, "alpha": 90.0, "beta": 90.0, "gamma": 90.0}, "bulk_modulus_at_fixed_shape_and_sites_GPa": 377}, "structures_r2SCAN": {"about": "The atoms are those nearest the guest, in Å from it, with z along the fault's normal.", "cell_ang": [[8.157, -4.709, 0.0], [0.0, 9.419, 0.0], [0.0, 0.0, 24.431]], "at_a_height_of_2.24_ang": ["C 0.000 0.000 0.000", "Ir 1.436 0.829 1.173", "Ir 0.000 -1.658 1.173", "Ir -1.436 0.829 1.173", "Ir -1.440 -0.832 -1.178", "Ir 1.440 -0.832 -1.178", "Ir 0.000 1.663 -1.178", "Ir 2.744 1.584 -1.131", "Ir 0.000 0.000 3.365", "Ir 0.000 -3.169 -1.131", "Ir -2.744 1.584 -1.131", "Ir -2.750 -1.588 1.118", "Ir 2.750 -1.587 1.118", "Ir 0.000 3.175 1.118", "Ir 1.361 0.786 -3.394", "Ir 0.000 -1.572 -3.394", "Ir -1.361 0.786 -3.394", "Ir 2.716 -3.144 -1.123", "Ir 1.372 -3.927 1.106", "Ir -1.364 3.924 -1.123", "Ir -2.715 3.152 1.106", "Ir 1.357 2.363 3.335", "Ir 2.725 -0.006 3.335", "Ir -1.368 -2.357 3.335", "Ir 1.368 -2.357 3.335", "Ir -2.725 -0.006 3.335", "Ir -1.357 2.363 3.335", "Ir -2.739 -1.581 -3.410", "Ir 2.739 -1.581 -3.410", "Ir 0.000 3.163 -3.410"], "at_the_reference": ["C 0.000 0.000 0.000", "Ir 1.433 0.828 1.179", "Ir 0.000 -1.655 1.179", "Ir -1.433 0.828 1.179", "Ir -1.434 -0.828 -1.180", "Ir 0.000 1.655 -1.180", "Ir 1.434 -0.828 -1.180", "Ir -2.747 -1.586 1.125", "Ir 2.747 -1.586 1.125", "Ir 0.000 3.172 1.125", "Ir 2.747 1.586 -1.128", "Ir 0.000 -3.172 -1.128", "Ir -2.747 1.586 -1.128", "Ir 0.000 0.000 3.384", "Ir 0.000 0.000 -3.387", "Ir -1.371 3.928 -1.116", "Ir 1.370 -3.928 1.113", "Ir 2.716 -3.151 -1.116", "Ir -2.717 3.151 1.113", "Ir 1.358 2.362 3.350", "Ir 2.725 -0.005 3.350", "Ir -1.367 -2.357 3.350", "Ir 1.367 -2.357 3.350", "Ir -2.725 -0.005 3.350", "Ir -1.358 2.362 3.350", "Ir 1.367 2.357 -3.352", "Ir 2.724 0.005 -3.352", "Ir -1.358 -2.362 -3.352", "Ir 1.358 -2.362 -3.352", "Ir -2.724 0.005 -3.352"]}, "run_times": ["r²SCAN relaxation of the perfect crystal, in the DFT code (1 atoms): 14 s on 8 vCPUs (AMD EPYC).", "r²SCAN relaxation of a fault, with single points of it and of the perfect crystal, in the DFT code, in which at least one calculation stopped for want of memory (11 atoms): 489 s on 16 vCPUs (AMD EPYC).", "a search of a guest's sites and forms on the learned potential PET-MAD (132 atoms): 61 s on 16 vCPUs (AMD EPYC).", "r²SCAN runs of the wide cell without a guest, in the DFT code, 2 runs (132 atoms): 150 to 470 s each on 16 vCPUs (AMD EPYC, Intel Xeon).", "r²SCAN relaxation and single point of a guest at one site, in the DFT code, 6 runs (133 atoms): 1,760 to 3,194 s each on 16 vCPUs (AMD EPYC, Intel Xeon).", "PBEsol search for the perfect crystal's volume, in the DFT code (1 atoms): 5 s on 8 vCPUs (AMD EPYC).", "PBEsol single points on r²SCAN's structures, in the DFT code, 3 runs (133 atoms): 799 to 969 s each on 16 vCPUs (AMD EPYC, Intel Xeon).", "RPBE search for the perfect crystal's volume, in the DFT code (1 atoms): 4 s on 8 vCPUs (AMD EPYC).", "RPBE single points on r²SCAN's structures, in the DFT code, 3 runs (133 atoms): 820 to 1,060 s each on 16 vCPUs (Intel Xeon)."]}